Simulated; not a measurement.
{"formula": "PaS3", "space_group": "P2_1/m", "property": "plasma frequency and Fermi velocity", "method": {"name": "r²SCAN+rVV10", "program": "The DFT code and BoltzTraP2 26.3.1", "known_error": "In our tests on 28 metals, its plasma frequencies missed the measured ones by 13% in the median and were mostly too high, most of all in the magnets Fe and FeSn, at 1.7 and 2.6 times the measured."}, "notes": ["BoltzTraP2 interpolated the bands from 287 irreducible k-points. The sums over the Fermi surface are at 300 K, without spin–orbit coupling. The plasma frequency is Drude's, unscreened. All electrons are taken to have one mean free path λ, which isn't calculated. Correlations that make electrons heavier are left out.", "In reality an actinide's 5f bands are much changed by spin–orbit coupling and by correlation, which are left out, so these figures are only a rough guide wherever those bands reach the Fermi level.", "These are the figures of the magnetic order that is given, and can change much with that order.", "The remaining notes are on the crystal's structure and ground state.", "Few compounds of Pa have been made, so a missing competing phase is likelier than usual.", "A partly filled 5f shell has several states in r²SCAN, and a calculation can end in one that is up to 0.1 eV per atom above the lowest, with another gap and another ranking of the magnetic orders.", "r²SCAN+rVV10 can give a metal moments that are too large, or that the real one lacks, and can choose the wrong order."], "caution": "Some of these results are doubtful; see the notes after them.", "structure": {"cell": {"a": 9.622, "b": 3.882, "c": 15.374, "beta": 104.58}, "sites": [["Pa", "2e", 0.0048, 0.25, 0.3755], ["Pa", "2e", 0.3361, 0.25, 0.0469], ["Pa", "2e", 0.425, 0.25, 0.6929], ["S", "2e", 0.1409, 0.25, 0.5588], ["S", "2e", 0.3752, 0.25, 0.227], ["S", "2e", 0.4623, 0.25, 0.9017], ["S", "2e", 0.5678, 0.25, 0.4213], ["S", "2e", 0.743, 0.25, 0.2554], ["S", "2e", 0.7849, 0.25, 0.6185], ["S", "2e", 0.8216, 0.25, 0.0642], ["S", "2e", 0.8564, 0.25, 0.9355], ["S", "2e", 0.9433, 0.25, 0.7396]], "relaxed_in": "r²SCAN+rVV10", "starting_structure": "a guess, made by putting other elements into another crystal's structure, and relaxing or resizing it with learned potentials"}, "values": {"plasma_frequency_eV": 0.77, "rms_fermi_velocity_1e5_m_per_s": 1.61, "resistivity_times_mean_free_path_1e-16_ohm_m2": 136, "lowest_plasma_frequency_eV": 0.07, "highest_plasma_frequency_eV": 1.32, "resistivity_times_mean_free_path_along_best_axis_1e-16_ohm_m2": 47.0, "resistivity_times_mean_free_path_along_worst_axis_1e-16_ohm_m2": null, "spin_polarisation_of_current_percent": 100}, "ground_state": {"method": "r²SCAN+rVV10", "program": "dft", "energy_above_hull_meV_per_atom": 4, "magnetic_order": "ferromagnetic", "kind_of_order_is_decided_in_this_method": false}, "notes_on_the_results": {"notes": ["The plasma frequency is 1.32 eV along b, 0.22 along a and 0.07 normal to the ab plane, with a root mean square of 0.77.", "The resistivity times λ is 47.0 × 10⁻¹⁶ Ω m² along b, 1400 along a and 18000 normal to the ab plane, with a harmonic mean of 136. A product of over 999 isn't given as a value, since it is only rough, and the k-mesh's noise can make it far too low.", "The mean plasma frequency is 0.77 eV for the majority spin and 0.00 eV for the minority spin, which add in squares. In these sums the two spins have 0.20 and 0.00 states per eV and atom. With one relaxation time, the current's spin polarisation is 100%, in favour of the majority spin.", "A plasma frequency under 0.2 eV may be mostly the k-mesh's noise.", "Its free electrons move almost only along one direction. Such a metal often opens a gap by a Peierls distortion, which needs a larger cell or less symmetry than the relaxation allows.", "The remaining notes are on the crystal's structure and ground state.", "The ground state's moments on protactinium are the spins alone, without the orbital moments that spin–orbit coupling brings. The real moments on protactinium, and their order, may be quite different, or they may vanish.", "The magnetic order is undecided, since the lowest states are too close to rank with confidence.", "The ground state's Fermi level lies about 0.3 eV above a gap of about 0.9 eV, with 2 electrons between them for every 24 atoms. r²SCAN puts the filled 5f levels of protactinium too high and the empty ones too low, which can close a gap, and then makes its magnetic order unreliable.", "Spin–orbit coupling takes the ground state's density of states at the Fermi level from 0.22 to 0.51 per eV per atom. So large a change may come from a sharp peak, and is then unreliable."]}, "run_times": {"this_property": ["r²SCAN+rVV10 single point with band energies, 5 runs (24 atoms, 240 k-points, spin-polarised): from 2.2 min (bands at 44 k-points) to 4.7 min (bands at 121 k-points) on 16 vCPUs (Intel Xeon), summing to 19 min.", "BoltzTraP2, band interpolation and Boltzmann transport, 3 runs (24 atoms, 18 bands): from 2 s (44 irreducible k-points) to 3 s (287 irreducible k-points) on 4 vCPUs (Intel Xeon), summing to 8 s.", "Together these used 5.0 vCPU-hours."]}}